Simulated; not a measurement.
{"film": "amorphous In₂O₃", "defect": "a doubly ionised oxygen vacancy", "series": "Oxygen vacancies in whole cells of amorphous In–Ga–Zn oxides, from film to film", "method": "Plane-wave PAW DFT in our DFT code, at the one k-point (¼, ¼, ¼) and at the film's own fixed lattice. r²SCAN found the structures, with the middle of a smooth cutoff at 330 eV in the searches and then at 540 eV. HSE06, DD-PBE0 and HISS are single points at those structures, at 510 eV. DD-PBE0 has 1/ε∞ = 0.243 of exact exchange, by the film's calculated ε∞, and HISS is a double range-separated hybrid. An even number of electrons was relaxed without spin, and then tested for a lower magnetic state in r²SCAN, but not in the hybrids. \"HSE06, relaxed\" has each structure converged again in HSE06. The search alone was at the k-point (½, ½, ½). A site is named by the metals about its O in the perfect film. A vacancy's site is the O's place that is left over when all O are matched to those by the least movement. The vacancy was relaxed at every O, and again with each near O halfway into it. Further starts came from a learned potential, which relaxed nine hard shakes at every O, and annealed the 16 lowest sites for 16 ps at up to 900 K. The neutral vacancy was relaxed at every O and about the lowest ionised forms, with metals drawn together, but had no anneal of its own, which may raise the level. A neutral form counts only if it keeps its electrons, though one that gives them to the conduction band may lie lower. A minimum or a hop wasn't kept if its atoms that move over 0.5 Å (16 or more, for a neutral form) form a chain across the cell, and so join their own images. A glass can relax for good when it's disturbed. So at low or limiting minima the defect was undone and the film relaxed, and any gain of over 0.05 eV was added back there, and at each minimum that is nearer to that film than to the first. That test can miss a gain, so a low site may still owe some of its depth to one. It can also find a gain that a form hadn't taken, which puts that form too high. A vacancy's O was put back in its own place and in other holes, 24 of them for the lowest sites. Hops between those minima were then tried in rounds, the likeliest to carry the flow first, by nudged elastic bands, and each saddle was converged and relaxed down both sides. It gets the lesser of their gains, and lies no lower than either. A converged elastic band also joins its own ends, at its top, and a low one that failed to was run longer, with twice the images. A band can step over a narrow saddle or a gain, or pass through a minimum or a hop that spans the cell, and so may join its ends too low. A minimum's chain across the cell was counted from the first film. But once the search had ended, up to two refused minima of charge +2 were tested further, if they lay over 0.05 eV under the lowest and had no chain as counted from a film that had relaxed for good. Each was kept if it stayed that low after more tests for a gain, and also after allowing for its change against plain vacancies in a cell four times as large. A gain that those tests found was also added back at any kept minimum that is nearer to its film than to every earlier one. The long-range barrier is the top of the lowest way that was found from a site to its own periodic image, over the cell's lowest site, without the zero-point energy. The diffusivity D is that of one defect in equilibrium on the whole periodic network, as the mean of three axes. The search aims at the lowest way in any direction, so D is often that of one channel, which repeats from cell to cell. Rates are from harmonic transition-state theory with quantum modes and no thermal expansion, times Skodje and Truhlar's tunnelling factor for a parabolic barrier. A prefactor is one saddle's rate divided by exp(−barrier/kT), so it includes the zero-point energy, which the barrier leaves out. Every method's rate has r²SCAN's prefactor, in which any other mode within 15 cm⁻¹ of zero counts as 15. The modes are the whole cell's, at the search's settings. A site's share of the time includes its vibrations' free energy, and a rate from the lowest site counts only for that site's share. Only the sites and saddles that matter most were converged at 540 eV, and have their own hybrids and modes. The rest keep the search's energies, moved as those moved on average, though a hybrid can reorder them by a few tenths of an eV. A linear fit of ours, of the hybrids' energies to interatomic distances, then picked any further minima of charge +2 that a hybrid might put under the lowest, and up to three of those were converged too. One was passed over if it lay in another relaxed film, or if its own or a neighbour's undoing showed a gain in r²SCAN, or by that fit one of over half its depth in a hybrid. No value is the fit's. It also picked saddles to converge, where their assumed heights made a hybrid's way across seem too low or too high. A step's free energy is never taken as lower than that of either end. Where unconverged minima more than halved D in that way, the weightiest were converged too. A missed hop would make D too low, and a missed deeper site too high. A real film also has rarer and deeper sites than one cell, and other defects that trap, so fewer defects should move more slowly there. A formation energy has the Fermi level at the same method's conduction edge, with the atoms at rest, counts O from ½O₂ and H from ½H₂, and has Kumagai and Oba's correction for a charge's images, as the mean over the cell's converged structures at that charge. The level is the Fermi level at which the lowest forms that were found at the two charges tie, wherever they lie in the cell. It's counted from that edge, so one in the gap is negative. D is the vacancy's, as the net flow of O that it carries, and not a tracer's. D at the edge is for the Fermi level at the conduction edge, if the ionised vacancy freely becomes the cell's lowest neutral one, which is assumed not to move. That one's hops would raise it, and a lower neutral form would lower it. It leaves out the charge +1, and the change in vibrations between those two. In, Ga and Zn count as bonded to O within 2.65, 2.35 and 2.5 Å, and to H within 2.45, 2.2 and 2.25. A bond to O is broken or made if it passes that by 0.15 Å on both sides.", "film's_making": "The film is modelled by 7 cubic, periodic and stoichiometric cells of 180 atoms, with no surface and no hydrogen of their own. A learned potential cooled each from a melt, at 30 K/ps from 1,900 to 700 K, at no pressure. Most compositions were cooled more slowly, but those like this one then tend to crystallise. 5 more of this film's cells were dropped for beginning to crystallise. r²SCAN relaxed the cells to zero pressure, though a cube keeps a shear stress of about 1 GPa, and aged them: it put a vacancy (neutral, and +2) or a proton at each O, or a hydride beside each metal atom, relaxed, undid that and relaxed again, and kept any form that was over 0.04 eV lower with no O–O or metal–metal bond. A wider search can still find lower ones. A sputtered or ALD film isn't made so, and its structure may differ.", "known_errors": "An ionised vacancy's change fills much of so small a cell, so one cell's figures are rough. In six cells of different compositions, r²SCAN's search went on with more starts at every O, about 65% more hops and a longer anneal at 1,000 K. That found a lower way across in three, by 0.10 to 0.32 eV, and moved the barrier by 0.13 eV (root mean square; 9%) and D at 300 °C by 0.9 of a decade. In 12 cells the lowest site and the two weightiest saddles were converged again in a cell eight times as large, in r²SCAN at the lower cutoff and with no new search. The heights of 19 saddles moved by 0.27 eV (root mean square; 19% of the mean barrier), and by up to 0.8, while 5 didn't converge. None of those cells was of lowered density. A minimum that is nearer to several relaxed films than to the first takes the greatest of their gains, which may be too much. At the search's own sites every method takes r²SCAN's gain, which the lowest has in about a third of the cells. Some of a site's depth in a hybrid may be a gain of the film's that r²SCAN lacks. The remaining tests were of single hops in such films. At the full cutoff and with opposite finite differences, 12 hops' r²SCAN prefactors moved by 0.08 of a decade (root mean square; 20%), but the harmonic approximation itself wasn't tested. At the same structures, 31 r²SCAN barriers differed in VASP by 0.05 eV (root mean square; 6%). Against the RPA at the same structures, 36 barriers of defects with H were on average 12% lower in r²SCAN, and 7 to 8% in HSE06 and DD-PBE0, while HISS's scattered by 12%. For 24 of bare vacancies, the root mean square difference was 5% in HSE06 and DD-PBE0, 10% in r²SCAN and 14% in HISS.", "lab_check": "We found no measured barrier or rate that is known to be this defect's, so these values are unchecked. Models of films' anneals and transistors' drift that were built on like calculations have missed their tests against measurements.", "cell": {"name": "cell 3", "atoms": "In72 O108", "side_Å": 13.46, "film's_density_g/cm³": 6.77, "defects_per_cm³": "4e+20"}, "search": "751 relaxations and 630 tried hops gave 506 minima and 357 saddles that were kept. Of those, 7 sites and 8 tops were converged at 540 eV and kept, which in r²SCAN at 300 °C have 94% of the defect's time and 66% of the resistance. The main ones are given.", "lowest_sites": [{"site": "O 108 (In4)", "film's_change": {"furthest_move": "O by 1.43 Å", "move_over_0.5_Å": "10 O and 5 In", "bonds_broken": "8 In–O", "bonds_made": "13 In–O"}, "over_the_lowest_eV": {"r²SCAN": 0.0, "HSE06": 0.13, "DD-PBE0": 0.13, "HISS": 0.3, "HSE06, relaxed": 0.11}, "share_of_the_defect's_time_in_r²SCAN": {"100 °C": "84%", "400 °C": "53%"}}, {"site": "O 174 (In4)", "film's_change": {"furthest_move": "O by 1.54 Å", "move_over_0.5_Å": "10 O and 3 In", "bonds_broken": "9 In–O", "bonds_made": "11 In–O"}, "over_the_lowest_eV": {"r²SCAN": 0.01, "HSE06": 0.0, "DD-PBE0": 0.0, "HISS": 0.02, "HSE06, relaxed": 0.0}, "share_of_the_defect's_time_in_r²SCAN": {"100 °C": "8%", "400 °C": "9%"}}, {"site": "O 174 (In4)", "film's_change": {"furthest_move": "In by 1.38 Å", "move_over_0.5_Å": "3 In and 11 O", "bonds_broken": "10 In–O", "bonds_made": "10 In–O"}, "over_the_lowest_eV": {"r²SCAN": 0.13, "HSE06": 0.04, "DD-PBE0": 0.04, "HISS": 0.0, "HSE06, relaxed": 0.02}, "share_of_the_defect's_time_in_r²SCAN": {"100 °C": "0%", "400 °C": "2%"}}], "lowest_way_across_in_r²SCAN": {"steps": 28, "sites": "O 102 (In4), O 145 (In4), O 107 (In4), O 174 (In4), O 75 (In4), O 174 (In4), O 149 (In3), O 109 (In3), O 115 (In3), O 73 (In4), O 162 (In4), O 166 (In3), O 102 (In4)"}, "limiting_steps": [{"step": "the film rearranges about the defect", "top": "a saddle", "sites": ["In3", "In3"], "O_moves_Å": 1.46, "film's_change": {"furthest_move": "O by 1.46 Å", "move_over_0.5_Å": "1 O and 1 In", "bonds_broken": "1 In–O", "bonds_made": "2 In–O"}, "moving_O's_metals": "In at 2.11 Å (5 O), In at 2.20 Å (5 O), In at 2.25 Å (6 O)", "atoms_within_3.5_Å_of_the_moving_O_xyz": "O 0.00 0.00 0.00; In 1.91 0.23 -0.85; In -2.10 -0.26 -0.57; In 0.81 0.08 2.09; O 2.68 0.59 1.14; O -1.40 -1.00 -2.42; O -1.11 -0.41 2.73; In -0.60 -2.79 1.15; O 1.03 0.11 -2.90; O 1.35 -2.04 1.87; O -2.55 1.69 0.42; O 0.08 2.01 2.41; O 2.22 -1.86 -1.32; O -2.56 -1.80 0.77; In -1.30 2.91 -0.85; In 0.39 -2.07 -2.60", "imaginary_wavenumber_cm⁻¹": 67, "over_the_lowest_site_eV": {"r²SCAN": 1.1, "HSE06": 1.15, "DD-PBE0": 1.15, "HISS": 1.39, "HSE06, relaxed": 1.14}, "prefactor_from_r²SCAN's_lowest_site_THz": {"100 °C": 1.0, "200 °C": 1.2, "300 °C": 1.4, "400 °C": 1.5}, "share_of_the_network's_resistance_in_r²SCAN": {"100 °C": "25%", "400 °C": "28%"}, "sets_the_barrier_in": ["HSE06", "DD-PBE0", "HSE06, relaxed"]}, {"step": "O moves into the vacancy", "top": "a saddle", "sites": ["In4", "In3"], "O_moves_Å": 1.84, "film's_change": {"furthest_move": "O by 1.84 Å", "move_over_0.5_Å": "3 O", "bonds_broken": "3 In–O", "bonds_made": "1 In–O"}, "moving_O's_metals": "In at 2.00 Å (5 O), In at 2.03 Å (5 O)", "atoms_within_3.5_Å_of_the_moving_O_xyz": "O 0.00 0.00 0.00; In 1.64 -0.82 -0.81; In -0.98 1.20 1.31; O 2.15 1.42 -1.17; In 0.30 2.16 -1.87; O 1.12 2.17 1.64; O 0.61 -2.79 -0.85; O -1.49 -0.37 2.65; O -1.28 1.08 -2.68; In 0.52 -1.43 2.80; O -2.66 -1.84 -0.17; O -2.98 1.43 0.54; O -0.94 3.26 -0.58; O 3.43 -0.41 0.46", "imaginary_wavenumber_cm⁻¹": 167, "over_the_lowest_site_eV": {"r²SCAN": 1.14, "HSE06": 1.1, "DD-PBE0": 1.1, "HISS": 1.23, "HSE06, relaxed": 1.07}, "prefactor_from_r²SCAN's_lowest_site_THz": {"100 °C": 3.6, "200 °C": 4.8, "300 °C": 5.6, "400 °C": 6.1}, "share_of_the_network's_resistance_in_r²SCAN": {"100 °C": "26%", "400 °C": "13%"}}, {"step": "O moves into the vacancy", "top": "a saddle", "sites": ["In4", "In3"], "O_moves_Å": 2.89, "film's_change": {"furthest_move": "O by 2.89 Å", "move_over_0.5_Å": "3 O and 2 In", "bonds_broken": "5 In–O", "bonds_made": "3 In–O"}, "moving_O's_metals": "In at 2.03 Å (5 O), In at 2.39 Å (6 O), In at 2.50 Å (6 O)", "atoms_within_3.5_Å_of_the_moving_O_xyz": "O 0.00 0.00 0.00; In 1.17 -1.19 -1.15; In 1.16 -0.92 1.87; In -0.97 1.47 -1.79; O 2.73 -0.37 0.64; In -1.24 1.57 2.09; O -2.30 -0.04 -1.88; O -1.80 2.37 0.11; O -2.66 0.07 1.53; O 0.45 2.62 1.57; O 1.50 -2.81 0.13; O -0.04 0.15 3.22; O 0.09 -1.84 -2.80; In -1.98 -1.64 2.32", "imaginary_wavenumber_cm⁻¹": 119, "over_the_lowest_site_eV": {"r²SCAN": 1.26, "HSE06": 1.39, "DD-PBE0": 1.38, "HISS": 1.63, "HSE06, relaxed": 1.37}, "prefactor_from_r²SCAN's_lowest_site_THz": {"100 °C": 110.0, "200 °C": 120.0, "300 °C": 120.0, "400 °C": 130.0}, "share_of_the_network's_resistance_in_r²SCAN": {"100 °C": "13%", "400 °C": "4%"}}, {"step": "the film rearranges about the defect", "top": "a saddle", "sites": ["In4"], "O_moves_Å": 1.56, "film's_change": {"furthest_move": "O by 1.56 Å", "move_over_0.5_Å": "3 O", "bonds_broken": "3 In–O", "bonds_made": "2 In–O"}, "moving_O's_metals": "In at 2.01 Å (5 O), In at 2.14 Å (6 O), In at 2.17 Å (6 O)", "atoms_within_3.5_Å_of_the_moving_O_xyz": "O 0.00 0.00 0.00; In 0.13 -1.67 1.10; In 1.21 1.45 -1.02; In -1.76 -0.31 -1.22; O -0.99 1.76 -1.39; O -1.62 -2.28 -0.05; In -1.26 2.43 0.71; O 0.79 2.68 0.64; O 1.71 -0.75 2.37; O 1.23 -2.82 -0.34; O 1.45 0.09 -2.76; O 3.21 0.47 -0.70; In 2.58 -1.48 -1.71", "imaginary_wavenumber_cm⁻¹": 38, "over_the_lowest_site_eV": {"r²SCAN": 1.17, "HSE06": 1.09, "DD-PBE0": 1.1, "HISS": 1.17, "HSE06, relaxed": 1.07}, "prefactor_from_r²SCAN's_lowest_site_THz": {"100 °C": 0.82, "200 °C": 1.1, "300 °C": 1.3, "400 °C": 1.4}, "share_of_the_network's_resistance_in_r²SCAN": {"100 °C": "10%", "400 °C": "8%"}, "sets_the_barrier_in": ["r²SCAN"]}], "long-range_barrier_eV": {"r²SCAN": 1.17, "HSE06": 1.15, "DD-PBE0": 1.15, "HSE06, relaxed": 1.14}, "its_range_across_methods": {"eV": 0.04, "percent_of_their_mean": 3}, "that_barrier_plus_the_lowest_site's_formation_energy_eV": {"r²SCAN": 2.27, "HSE06": 2.37, "DD-PBE0": 2.93, "HSE06, relaxed": 2.45}, "plainly_relaxed_vacancies_over_the_lowest_site_in_r²SCAN_eV": {"least": 0.27, "median": 1.3}, "level_(+2/0)_between_the_lowest_forms,_from_the_conduction_edge_eV": {"r²SCAN": 0.65, "HSE06": 0.58, "DD-PBE0": 0.3, "HISS": 0.33, "HSE06, relaxed": 0.54}, "diffusivity": {"100 °C": {"log10_of_D_in_cm²/s": {"r²SCAN": -17.5, "HSE06": -17.3, "DD-PBE0": -17.3, "HSE06, relaxed": -17.2}, "range_in_decades": 0.2, "log10_of_D_at_the_edge": "the same"}, "200 °C": {"log10_of_D_in_cm²/s": {"r²SCAN": -14.1, "HSE06": -14.1, "DD-PBE0": -14.1, "HSE06, relaxed": -14.1}, "range_in_decades": 0.0, "log10_of_D_at_the_edge": "the same"}, "300 °C": {"log10_of_D_in_cm²/s": {"r²SCAN": -12.0, "HSE06": -12.0, "DD-PBE0": -12.0, "HSE06, relaxed": -12.0}, "range_in_decades": 0.0, "log10_of_D_at_the_edge": "the same"}, "400 °C": {"log10_of_D_in_cm²/s": {"r²SCAN": -10.5, "HSE06": -10.5, "DD-PBE0": -10.5, "HSE06, relaxed": -10.5}, "range_in_decades": 0.0, "log10_of_D_at_the_edge": "the same"}}, "Arrhenius_fit_of_D": {"activation_energy_eV": {"r²SCAN": 1.16, "HSE06": 1.12, "DD-PBE0": 1.12, "HSE06, relaxed": 1.12}, "log10_of_D0_in_cm²/s": {"r²SCAN": -1.8, "HSE06": -2.1, "DD-PBE0": -2.1, "HSE06, relaxed": -2.1}}, "notes": ["The defect was undone at 65 minima of charge +2, and the film gained under 0.05 eV at each.", "The barrier and D aren't given in HISS. By the fit, the unconverged saddles' own heights would move that barrier by about 10% or more, or D at 300 °C by a decade or more. The ranges across the other methods may therefore be too narrow.", "At 1 of the converged sites and tops the run in relaxed HSE06 failed or moved away, so the HSE06 single point stands in, plus the others' mean change on relaxing."], "run_times": ["rough r²SCAN relaxations of a search, in our DFT code, 231 runs (180 atoms): 46 to 1,409 s each on 4 vCPUs (AMD EPYC, Intel Xeon).", "rough r²SCAN searches for saddles, from guesses or nudged elastic bands, with their descents, in our DFT code, 332 runs (179 atoms): 140 to 9,075 s each on 4 vCPUs (AMD EPYC, Intel Xeon).", "r²SCAN relaxation and single point, in our DFT code, 7 runs (179 atoms): 218 to 763 s each on 8 vCPUs (AMD EPYC, Intel Xeon).", "single points in HSE06, DD-PBE0, HISS, with the search for lower states, in our DFT code, 15 runs (179 atoms): 40 to 73 s each on one H100.", "HSE06 relaxation and single point, in our DFT code, 7 runs (179 atoms): 22 to 34 s each on one H100.", "the whole cell's rough r²SCAN force constants, by finite differences, in our DFT code, 15 runs (179 atoms): 145 to 215 s each on one H100.", "r²SCAN saddle search and single point, in our DFT code, 8 runs (179 atoms): 246 to 997 s each on 8 vCPUs (AMD EPYC, Intel Xeon).", "HSE06 saddle search and single point, in our DFT code, 7 runs (179 atoms): 32 to 66 s each on one H100.", "the molecule O₂ in each method, in our DFT code (2 atoms): 53 s on one H200."]}